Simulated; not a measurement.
{"formula": "Na2Al2SiS6", "space_group": "Cc", "property": "band gap", "method": {"name": "HSE06, without phonons or spin–orbit coupling, but for the values that name the coupling", "program": "dft", "known_error": "In our tests on crystals other than halides to which it gave 4 to 6 eV, HSE06 missed 14 measured band gaps by 0.4 eV on average, nearly always too narrow, and 28 edges of absorption by as much, either way."}, "notes": ["HSE06's band edges were sought on its k-mesh, at points where the ground state's bands lie at or near their edges, and where its own levels pointed to a narrower gap. So a place that symmetry doesn't fix is usually taken from those bands, and is only rough.", "Coordinates of k are in the reciprocal axes of the conventional cell."], "values": {"band_gap_eV": 4.32, "gap_type": "indirect, but nearly direct", "valence_top_at": "near k = (0.43, 0, 0.07)", "conduction_bottom_at": "Γ", "least_direct_gap_eV": 4.34, "least_direct_gap_at": "Γ", "band_gap_with_spin_orbit_eV": 4.32}, "structure": {"cell": {"a": 11.3, "b": 7.994, "c": 11.666, "beta": 106.29}, "sites": [["Na", "4a", 0, 0.0573, 0], ["Na", "4a", 0.2185, 0.2698, 0.6831], ["Al", "4a", 0.0487, 0.4293, 0.3122], ["Al", "4a", 0.3712, 0.047, 0.0135], ["Si", "4a", 0.3067, 0.2163, 0.26], ["S", "4a", 0.0029, 0.2913, 0.8121], ["S", "4a", 0.0219, 0.299, 0.4736], ["S", "4a", 0.2294, 0.0193, 0.3363], ["S", "4a", 0.2377, 0.216, 0.0726], ["S", "4a", 0.2562, 0.447, 0.3282], ["S", "4a", 0.4354, 0.175, 0.6353]], "relaxed_in": "r²SCAN", "starting_structure": "a guess, made by putting other elements into another crystal's structure, and relaxing or resizing it with learned potentials"}, "ground_state": {"method": "r²SCAN", "program": "dft", "energy_above_hull_meV_per_atom": 0, "band_gap_eV": 3.68, "magnetic_order": "none"}, "notes_on_the_results": {"notes": ["At their nearest, the two edges' k-points lie 0.26 Å⁻¹ apart.", "Spin–orbit coupling doesn't change the gap in r²SCAN on this structure, and so is taken not to change HSE06's."]}, "run_times": {"this_property": ["HSE06 single point with band energies (22 atoms, 15 k-points, bands at 6 k-points): 31 s on 16 vCPUs (Intel Xeon).", "r²SCAN+SOC single point with band energies (22 atoms, 24 k-points, with a search for the band edges over many further k-points): 1.9 min on 16 vCPUs (Intel Xeon).", "Together these used 39 vCPU-minutes.", "Of these, the runs added for a study of the band edges with spin–orbit coupling (methods run: r²SCAN+SOC) used 31 vCPU-minutes.", "A calculation may also rest on runs that weren't added for it."]}}